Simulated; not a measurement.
{"material": "amorphous Si₇₉Al₂₁ oxynitride with 14% N", "family": "silicate, aluminate and oxynitride glasses", "design": {"Al": 21, "Mg": 0, "Sr": 0, "La": 0, "Y": 0, "Sc": 0, "Ta": 0, "Ti": 0, "nitrogen": 14}, "nominal_atomic_percent": {"Si": 28.51, "Al": 7.58, "O": 54.97, "N": 8.95}, "method": "One small cell of this glass, which a learned potential quenched from the melt. r²SCAN in the DFT code relaxed the atoms without spin, in a cell whose volume the potential had set, and HSE06 was run on the result. A gap lies between a cell's highest filled and lowest empty levels at Γ, so tail and defect states count. The formation energy is from the elements' crystals and O₂ and N₂ molecules, with no correction. The quench is many orders of magnitude faster than any real melt's, and the glass has no hydrogen or pores, so a deposited film may be denser or lighter. This composition may crystallise, unmix or lose nitrogen when it is really melted.", "check_against_measurements": "None of these values has been checked against measurements.", "atoms_in_the_cell": {"Al": 7, "N": 7, "O": 46, "Si": 23}, "shows_crystalline_order": false, "formation_energy_ev_per_atom": -2.65, "r2scan_gap_ev": 4.741, "hse06_gap_ev": 5.76, "relaxation": {"converged": true, "steps": 6, "energy_change_ev": -0.086, "largest_force_left_ev_per_angstrom": 0.042}, "structure_from_the_learned_potential": {"cubic_cell_side_angstrom": 10.412, "positions_angstrom": {"Al": [[5.363, 8.711, 7.069], [4.989, 3.38, 0.392], [2.337, 2.164, 3.742], [3.834, 5.182, 2.997], [2.401, 5.709, 5.361], [9.831, 5.353, 5.016], [4.042, 3.382, 7.699]], "N": [[1.033, 9.797, 6.702], [6.492, 10.118, 6.028], [6.539, 8.923, 8.516], [7.372, 1.287, 7.891], [8.103, 4.017, 7.916], [0.203, 6.94, 1.267], [1.457, 2.599, 0.284]], "O": [[9.339, 6.053, 6.566], [1.687, 5.236, 10.199], [0.269, 4.095, 7.614], [7.017, 2.443, 5.535], [8.0, 0.125, 3.496], [1.275, 3.194, 2.87], [10.374, 0.326, 4.265], [3.935, 8.88, 2.279], [9.714, 1.712, 6.59], [2.106, 7.234, 6.115], [1.018, 4.556, 5.333], [8.328, 8.08, 0.079], [9.765, 9.526, 1.715], [5.542, 7.162, 6.336], [3.728, 3.46, 9.47], [4.984, 6.408, 2.549], [2.865, 4.256, 6.742], [6.495, 3.3, 3.206], [4.124, 5.41, 4.918], [9.699, 2.192, 9.129], [3.663, 4.325, 1.303], [5.393, 4.741, 7.446], [9.979, 4.259, 1.119], [4.838, 2.007, 7.008], [9.689, 5.782, 9.329], [3.102, 9.34, 4.841], [10.209, 6.635, 3.938], [0.248, 8.491, 9.527], [6.216, 8.668, 3.412], [6.644, 5.048, 5.158], [1.839, 2.37, 7.926], [9.724, 1.666, 2.019], [6.277, 3.935, 9.885], [6.834, 6.335, 9.087], [5.494, 0.838, 3.801], [2.505, 0.61, 3.009], [3.683, 9.039, 7.3], [8.861, 4.043, 4.391], [3.925, 3.036, 3.615], [9.114, 9.657, 7.828], [5.867, 8.005, 0.685], [1.559, 2.037, 5.463], [0.982, 0.328, 9.219], [2.225, 5.979, 3.34], [5.158, 2.035, 1.419], [1.485, 8.504, 2.979]], "Si": [[0.906, 1.923, 9.214], [6.271, 1.449, 6.569], [5.262, 2.237, 3.006], [0.328, 2.887, 1.625], [2.765, 9.463, 3.249], [2.462, 8.815, 6.26], [7.321, 3.705, 4.555], [6.72, 4.783, 8.615], [0.274, 9.593, 8.307], [2.527, 3.922, 0.133], [7.552, 10.005, 7.731], [9.491, 0.275, 2.855], [8.716, 2.346, 7.842], [0.929, 6.984, 2.87], [0.408, 0.776, 5.774], [9.45, 5.121, 7.856], [9.851, 8.333, 0.561], [1.413, 3.444, 6.627], [5.406, 5.652, 5.941], [6.877, 7.833, 9.809], [0.137, 5.546, 0.277], [6.583, 10.076, 4.165], [5.278, 7.953, 2.225]]}}, "structure_relaxed_by_dft": {"cubic_cell_side_angstrom": 10.412, "positions_angstrom": {"Al": [[5.332, 8.718, 7.078], [5.006, 3.344, 0.395], [2.321, 2.145, 3.735], [3.833, 5.226, 2.975], [2.385, 5.731, 5.344], [9.818, 5.374, 5.016], [4.036, 3.371, 7.701]], "N": [[1.031, 9.801, 6.708], [6.494, 10.124, 6.033], [6.538, 8.903, 8.492], [7.356, 1.291, 7.898], [8.115, 4.031, 7.906], [0.197, 6.932, 1.261], [1.447, 2.596, 0.288]], "O": [[9.346, 6.073, 6.573], [1.701, 5.23, 10.241], [0.27, 4.09, 7.611], [7.0, 2.469, 5.55], [8.013, 0.114, 3.498], [1.275, 3.19, 2.861], [10.388, 0.325, 4.264], [3.954, 8.89, 2.289], [9.696, 1.697, 6.597], [2.116, 7.253, 6.099], [1.015, 4.576, 5.341], [8.349, 8.087, 0.044], [9.781, 9.521, 1.701], [5.505, 7.173, 6.332], [3.726, 3.444, 9.479], [5.0, 6.422, 2.54], [2.863, 4.251, 6.749], [6.48, 3.308, 3.219], [4.113, 5.416, 4.901], [9.698, 2.205, 9.136], [3.687, 4.305, 1.311], [5.391, 4.736, 7.433], [9.983, 4.256, 1.142], [4.82, 1.991, 7.01], [9.706, 5.767, 9.328], [3.096, 9.361, 4.836], [10.213, 6.644, 3.931], [0.278, 8.479, 9.507], [6.228, 8.661, 3.426], [6.657, 5.085, 5.157], [1.834, 2.364, 7.925], [9.717, 1.658, 2.019], [6.273, 3.886, 9.846], [6.836, 6.315, 9.103], [5.514, 0.822, 3.808], [2.485, 0.605, 2.978], [3.662, 9.064, 7.312], [8.85, 4.05, 4.408], [3.918, 2.981, 3.634], [9.111, 9.691, 7.875], [5.892, 8.009, 0.687], [1.534, 2.045, 5.462], [0.958, 0.334, 9.237], [2.224, 5.981, 3.309], [5.173, 2.008, 1.433], [1.495, 8.497, 2.985]], "Si": [[0.903, 1.927, 9.213], [6.266, 1.458, 6.567], [5.265, 2.221, 3.02], [0.317, 2.874, 1.626], [2.772, 9.463, 3.243], [2.467, 8.832, 6.251], [7.309, 3.726, 4.56], [6.715, 4.772, 8.604], [0.276, 9.608, 8.315], [2.535, 3.905, 0.15], [7.549, 10.001, 7.721], [9.505, 0.26, 2.849], [8.706, 2.351, 7.86], [0.923, 6.991, 2.86], [0.395, 0.77, 5.785], [9.467, 5.124, 7.845], [9.874, 8.33, 0.54], [1.414, 3.452, 6.629], [5.395, 5.666, 5.924], [6.889, 7.833, 9.804], [0.137, 5.531, 0.282], [6.601, 10.063, 4.168], [5.293, 7.969, 2.221]]}}, "run_times": ["a learned potential's quench at 7 K/ps in LAMMPS, 4 melts to a run, 4 runs (399 atoms): 4,101 to 4,841 s each on 4 vCPUs (AMD EPYC).", "a learned potential's quench of 6 small cells in LAMMPS (83 atoms): 372 s on 4 vCPUs (AMD EPYC).", "r²SCAN relaxation, 6 runs (78 to 83 atoms): 25 to 75 s each on 16 vCPUs (AMD EPYC, Intel Xeon).", "r²SCAN single point, 6 runs (78 to 83 atoms): 6 to 17 s each on 16 vCPUs (AMD EPYC, Intel Xeon).", "HSE06 single point, 6 runs (78 to 83 atoms): 13 to 30 s each on 16 vCPUs (AMD EPYC, Intel Xeon)."]}